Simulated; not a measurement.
{"series": "Core-level shifts of the host's atoms around a guest on a site of N next to an interstitial H in bulk hexagonal BN", "what_changes": "the guest and the charge, and with them at times the shape or the kind of site", "about": "These values are gathered from the members' own records, and the series may have further members that aren't given here. A pair of members is compared in the methods that have both. The methods disagree on it if two put it in opposite orders, each by more than any stated margin, and it's otherwise too close to tell if one is within that margin. Signs are counted likewise. A percentage is null where the mean size is within the margin. Agreement between methods doesn't show that they're right.", "quantities": [{"quantity": "the B 1s shift of the defect's own B, or else of the one whose bonds it changes most, or if our count of bonds finds none, of the one within 5.5 Å that has the largest initial-state shift, against its own site in the perfect crystal (or, if it's on none, the mean of the sites), in eV", "methods_and_checks": ["Each is a ΔSCF shift in VASP, with a whole core hole, on r²SCAN's structure in a cell of 168 sites, and is positive for a higher binding energy. A small v is a vacancy. This method missed its lab check: r²SCAN's shifts of hosts' atoms were a mean 56% off those measured for the same bonds at surfaces, at interfaces and in films, mostly too large at charged defects and too small at neutral ones, and its shifts of guests were 89% off. That of Si–H in silicon had the wrong sign, and no metal's line was checked. In our test on one pair of gas molecules, the frozen core of this PAW file for B made the B 1s shift 7% larger than all-electron ΔSCF's in PySCF."], "members": [{"member": "C_N–H_i(0)", "note": "The B is on or near a site of its own, 1.5 Å from the nearest part of the defect, and has 2 N at 1.44 Å and 1 C at 1.52 Å.", "r²SCAN": -0.76, "HSE06": -0.77, "PBEsol": -0.72}, {"member": "O_N–H_i(0)", "note": "The B is on or near a site of its own, 1.2 Å from the nearest part of the defect, and has 1 H at 1.19 Å, 2 N at 1.49 Å and 1 O at 1.72 Å. Another B's initial-state shift in r²SCAN is the other way, +1.18 eV against this one's -0.34.", "r²SCAN": -0.3, "HSE06": -0.33, "PBEsol": -0.24}], "agreement": {"margin": 0.1, "all methods": {"on_each_member's_sign": {"agree": 2, "disagree": 0}, "on_each_pair's_order": {"agree": 1, "disagree": 0}}, "HSE06 against r²SCAN": {"on_each_member's_sign": {"agree": 2, "disagree": 0}, "on_each_pair's_order": {"agree": 1, "disagree": 0}, "mean_difference": -0.02, "mean_absolute_difference_as_percent_of_the_mean_size": 3.8, "mean_absolute_difference_in_changes_between_members_as_percent_of_their_mean_size": 4.3}, "PBEsol against r²SCAN": {"on_each_member's_sign": {"agree": 2, "disagree": 0}, "on_each_pair's_order": {"agree": 1, "disagree": 0}, "mean_difference": 0.05, "mean_absolute_difference_as_percent_of_the_mean_size": 9.4, "mean_absolute_difference_in_changes_between_members_as_percent_of_their_mean_size": 4.3}}}, {"quantity": "the N 1s shift of any N that is bonded to H, or else of the defect's own N, or else of the one whose bonds it changes most, or if our count of bonds finds none, of the one within 5.5 Å that has the largest initial-state shift, against its own site in the perfect crystal (or, if it's on none, the mean of the sites), in eV", "methods_and_checks": ["Each is a ΔSCF shift in VASP, with a whole core hole, on r²SCAN's structure in a cell of 168 sites, and is positive for a higher binding energy. A small v is a vacancy. This method missed its lab check: r²SCAN's shifts of hosts' atoms were a mean 56% off those measured for the same bonds at surfaces, at interfaces and in films, mostly too large at charged defects and too small at neutral ones, and its shifts of guests were 89% off. That of Si–H in silicon had the wrong sign, and no metal's line was checked."], "members": [{"member": "C_N–H_i(0)", "note": "The N is on or near a site of its own, 2.5 Å from the nearest part of the defect, and has 3 B at 1.44 to 1.45 Å. It was chosen for its initial-state shift.", "r²SCAN": -0.11, "HSE06": -0.12, "PBEsol": -0.12}, {"member": "O_N–H_i(0)", "note": "The N is on or near a site of its own, 2.3 Å from the nearest part of the defect, and has 3 B at 1.42 to 1.49 Å. It was chosen for its initial-state shift. Another N's initial-state shift in r²SCAN is the other way, +0.37 eV against this one's -0.54.", "r²SCAN": -0.55, "HSE06": -0.56, "PBEsol": -0.52}], "agreement": {"margin": 0.1, "all methods": {"on_each_member's_sign": {"agree": 2, "disagree": 0}, "on_each_pair's_order": {"agree": 1, "disagree": 0}}, "HSE06 against r²SCAN": {"on_each_member's_sign": {"agree": 2, "disagree": 0}, "on_each_pair's_order": {"agree": 1, "disagree": 0}, "mean_difference": -0.01, "mean_absolute_difference_as_percent_of_the_mean_size": 3.0, "mean_absolute_difference_in_changes_between_members_as_percent_of_their_mean_size": 0.0}, "PBEsol against r²SCAN": {"on_each_member's_sign": {"agree": 2, "disagree": 0}, "on_each_pair's_order": {"agree": 1, "disagree": 0}, "mean_difference": 0.01, "mean_absolute_difference_as_percent_of_the_mean_size": 6.1, "mean_absolute_difference_in_changes_between_members_as_percent_of_their_mean_size": 9.1}}}]}